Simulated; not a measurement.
{"series": "Local modes of N on a site of P paired with another defect, in zinc-blende InP", "what_changes": "the partner, with the pair's charge", "about": "These values are gathered from the members' own records, and the series may have further members that aren't given here. A pair of members is compared in the methods that have both. The methods disagree on it if two put it in opposite orders, each by more than any stated margin, and it's otherwise too close to tell if one is within that margin. Signs are counted likewise. A percentage is null where the mean size is within the margin. Agreement between methods doesn't show that they're right.", "quantities": [{"quantity": "the harmonic wavenumber of the highest local vibrational mode of the defect's light atoms and their neighbours, in cm⁻¹", "methods_and_checks": ["Plane-wave PAW DFT in VASP, by finite displacements, in cells of 64 to 224 sites. Each method relaxes the defect itself, on one fixed lattice. A mode counts as local only outside the host's phonon bands, so a defect with none may still vibrate faster than one whose mode lies in a gap between them. Another method's value is for the mode that is highest in r²SCAN, though it may not be that method's own highest. It's r²SCAN's value times their ratio, which may be from a smaller cell or fewer k-points. A small v is a vacancy. For modes of heavier atoms, r²SCAN passed a check against 45 measured lines in semiconductors, with none in an oxide. It found no mode for one. Its harmonic values of the rest were 2.0% off on average and 9% at worst, and its changes between defects in one host were 8% off, with the right sign in 269 of the 270 that were over 3%. HSE06 was about 2% off, and PBEsol and RPBE 3 to 4% too low."], "members": [{"member": "N_P–v_In(-3)", "note": "In r²SCAN it lies 69% above the host's phonon bands. The light atom with the largest share is N (94%), which is nearest to In at 2.11 Å and In at 2.11 Å.", "r²SCAN": 578.0, "HSE06": 591.0, "PBEsol": 563.0, "RPBE": 543.0}, {"member": "N_P–v_P(+1)", "note": "In r²SCAN it lies 43% above the host's phonon bands. The light atom with the largest share is N (94%), which is nearest to In at 2.17 Å and In at 2.27 Å. Its form may be metastable in r²SCAN.", "r²SCAN": 487.0, "HSE06": 493.0, "PBEsol": 472.0, "RPBE": 479.0}, {"member": "N_P–v_P(+3)", "note": "In r²SCAN it lies 47% above the host's phonon bands. The light atom with the largest share is N (94%), which is nearest to In at 2.16 Å and In at 2.26 Å.", "r²SCAN": 502.0, "HSE06": 511.0, "PBEsol": 487.0, "RPBE": 487.0}, {"member": "N_P–v_P(-1)", "note": "In r²SCAN it lies 34% above the host's phonon bands. The light atom with the largest share is N (95%), which is nearest to In at 2.23 Å and In at 2.25 Å.", "r²SCAN": 456.0, "HSE06": 457.0, "PBEsol": 447.0, "RPBE": 446.0}, {"member": "Be_In–N_P(+2)", "note": "In r²SCAN it lies 224% above the host's phonon bands. The light atom with the largest share is N (59%), which is nearest to Be at 1.54 Å and P at 1.62 Å.", "r²SCAN": 1106.0, "HSE06": 1116.0, "PBEsol": 1138.0, "RPBE": 1055.0}, {"member": "N_P–O_P(+1)", "note": "In r²SCAN it lies 43% above the host's phonon bands. The light atom with the largest share is N (94%), which is nearest to In at 2.17 Å and In at 2.28 Å. Its form may be metastable in r²SCAN.", "r²SCAN": 488.0, "HSE06": 505.0, "PBEsol": 477.0, "RPBE": 474.0}, {"member": "N_P–O_P(-1)", "note": "In r²SCAN it lies 41% above the host's phonon bands. The light atom with the largest share is N (94%), which is nearest to In at 2.20 Å and In at 2.22 Å.", "r²SCAN": 482.0, "HSE06": 496.0, "RPBE": 456.0}, {"member": "N_P–O_P(0)", "note": "In r²SCAN it lies 31% above the host's phonon bands. The light atom with the largest share is N (94%), which is nearest to In at 2.24 Å and In at 2.24 Å.", "r²SCAN": 448.0, "HSE06": 453.0}, {"member": "Mg_In–N_P(-1)", "note": "In r²SCAN it lies 34% above the host's phonon bands. The light atom with the largest share is N (83%), which is nearest to Mg at 2.14 Å and In at 2.23 Å.", "r²SCAN": 456.0, "HSE06": 450.0, "PBEsol": 440.0, "RPBE": 460.0}, {"member": "N_P–Si_In(+1)", "note": "In r²SCAN it lies 84% above the host's phonon bands. The light atom with the largest share is N (70%), which is nearest to Si at 1.80 Å and In at 2.42 Å.", "r²SCAN": 629.0, "HSE06": 636.0, "PBEsol": 610.0, "RPBE": 617.0}, {"member": "N_P–P_In(0)", "note": "In r²SCAN it lies 73% above the host's phonon bands. The light atom with the largest share is N (94%), which is nearest to In at 2.11 Å and In at 2.11 Å.", "r²SCAN": 589.0, "HSE06": 598.0, "PBEsol": 550.0, "RPBE": 550.0}, {"member": "N_P–S_P(+1)", "note": "In r²SCAN it lies 34% above the host's phonon bands. The light atom with the largest share is N (95%), which is nearest to In at 2.22 Å and In at 2.26 Å.", "r²SCAN": 458.0, "HSE06": 470.0, "PBEsol": 446.0, "RPBE": 451.0}, {"member": "Cd_In–N_P(-1)", "note": "In r²SCAN it lies 40% above the host's phonon bands. The light atom with the largest share is N (95%), which is nearest to In at 2.21 Å and In at 2.21 Å.", "r²SCAN": 476.0, "HSE06": 480.0, "PBEsol": 467.0, "RPBE": 460.0}], "agreement": {"margin": 10.0, "all methods": {"on_each_member's_sign": {"agree": 13, "disagree": 0}, "on_each_pair's_order": {"agree": 58, "disagree": 1, "too_close_to_tell": 19}}, "HSE06 against r²SCAN": {"on_each_member's_sign": {"agree": 13, "disagree": 0}, "on_each_pair's_order": {"agree": 65, "disagree": 0, "too_close_to_tell": 13}, "mean_difference": 7.77, "mean_absolute_difference_as_percent_of_the_mean_size": 1.6, "mean_absolute_difference_in_changes_between_members_as_percent_of_their_mean_size": 4.7}, "RPBE against r²SCAN": {"on_each_member's_sign": {"agree": 12, "disagree": 0}, "on_each_pair's_order": {"agree": 52, "disagree": 0, "too_close_to_tell": 14}, "mean_difference": -19.1, "mean_absolute_difference_as_percent_of_the_mean_size": 3.5, "mean_absolute_difference_in_changes_between_members_as_percent_of_their_mean_size": 11.5}, "PBEsol against r²SCAN": {"on_each_member's_sign": {"agree": 11, "disagree": 0}, "on_each_pair's_order": {"agree": 47, "disagree": 1, "too_close_to_tell": 7}, "mean_difference": -11.6, "mean_absolute_difference_as_percent_of_the_mean_size": 3.1, "mean_absolute_difference_in_changes_between_members_as_percent_of_their_mean_size": 9.4}}}]}